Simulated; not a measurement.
{"formula": "Sc3Al5", "space_group": "Pnma", "property": "plasma frequency and Fermi velocity", "method": {"name": "r²SCAN", "program": "The DFT code and BoltzTraP2 26.3.1", "known_error": "In our tests on 28 metals, its plasma frequencies missed the measured ones by 13% in the median and were mostly too high, most of all in the magnets Fe and FeSn, at 1.7 and 2.6 times the measured."}, "notes": ["BoltzTraP2 interpolated the bands from 3024 irreducible k-points. The sums over the Fermi surface are at 300 K, without spin–orbit coupling. The plasma frequency is Drude's, unscreened. All electrons are taken to have one mean free path λ, which isn't calculated. Correlations that make electrons heavier are left out."], "values": {"plasma_frequency_eV": 2.58, "rms_fermi_velocity_1e5_m_per_s": 3.09, "resistivity_times_mean_free_path_1e-16_ohm_m2": 24.3, "lowest_plasma_frequency_eV": 2.45, "highest_plasma_frequency_eV": 2.77, "resistivity_times_mean_free_path_along_best_axis_1e-16_ohm_m2": 21.9, "resistivity_times_mean_free_path_along_worst_axis_1e-16_ohm_m2": 27.4}, "structure": {"cell": {"a": 10.962, "b": 9.379, "c": 5.815}, "sites": [["Sc", "4c", 0.0497, 0.25, 0.1482], ["Sc", "8d", 0.1408, 0.5097, 0.6149], ["Al", "4c", 0.0072, 0.25, 0.6257], ["Al", "4c", 0.2505, 0.25, 0.8537], ["Al", "4c", 0.2762, 0.25, 0.3873], ["Al", "8d", 0.0989, 0.5481, 0.1237]], "relaxed_in": "r²SCAN", "starting_structure": "a guess, made by putting other elements into another crystal's structure, and relaxing or resizing it with learned potentials"}, "ground_state": {"method": "r²SCAN", "program": "dft", "energy_above_hull_meV_per_atom": 50, "magnetic_order": "none"}, "notes_on_the_results": {"notes": ["The plasma frequency is 2.77 eV along c, 2.52 along a and 2.45 along b, with a root mean square of 2.58. On their own k-mesh, these sums have 0.50 states per eV and atom at the Fermi level.", "The resistivity times λ is 21.9 × 10⁻¹⁶ Ω m² along c, 24.1 along a and 27.4 along b, with a harmonic mean of 24.3."]}, "run_times": {"this_property": ["r²SCAN single point with band energies, 15 runs (32 atoms, 90 k-points): from 21 s (bands at 36 k-points) to 1.9 min (bands at 567 k-points) on 16 vCPUs (Intel Xeon), summing to 16 min.", "BoltzTraP2, band interpolation and Boltzmann transport, 6 runs (32 atoms): from 2 s (14 bands, 36 irreducible k-points) to 53 s (14 bands, 3,024 irreducible k-points) on 4 vCPUs (AMD EPYC), summing to 69 s.", "Together these used 4.5 vCPU-hours."]}}